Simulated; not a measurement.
{"series": "Ions by the loss of I from SOₙI2, in the gas", "what_changes": "the number of O ligands, n", "about": "These values are gathered from the members' own records, and the series may have further members that aren't given here. A pair of members is compared in the methods that have both. The methods disagree on it if two put it in opposite orders, each by more than any stated margin, and it's otherwise too close to tell if one is within that margin. Signs are counted likewise. A percentage is null where the mean size is within the margin. Agreement between methods doesn't show that they're right.", "quantities": [{"quantity": "the threshold at 0 K of dissociative attachment, with the electron on what is lost, in eV", "methods_and_checks": ["A threshold is the least energy that an electron has to bring for the parts at rest, with no barrier or resonance calculated, and a negative one means that the step gives out energy. Single points in PySCF, in a triple-zeta basis with diffuse functions (quadruple zeta for CCSD(T)), on ωB97X-D3(BJ) structures, with a shared spin–orbit shift and, unless the value is vertical, zero-point energy. A member may never have been made. Each ion has the lowest form that any start reached. Other isomers weren't searched for, and may lie lower. Thresholds of attachment aren't checked against measurements."], "members": [{"member": "e⁻ + SI2 → SI + I⁻", "ωB97M-V": -1.4, "PBE0-D3(BJ)": -1.36, "r²SCAN-D4": -1.46, "B2GP-PLYP-D3(BJ)": -1.36, "CCSD(T)": -1.41}, {"member": "e⁻ + SOI2 → SOI + I⁻", "ωB97M-V": -2.03, "PBE0-D3(BJ)": -1.88, "r²SCAN-D4": -1.89, "B2GP-PLYP-D3(BJ)": -1.86, "CCSD(T)": -1.94}], "agreement": {"margin": 0.05, "all methods": {"on_each_member's_sign": {"agree": 2, "disagree": 0}, "on_each_pair's_order": {"agree": 1, "disagree": 0}}, "PBE0-D3(BJ) against ωB97M-V": {"on_each_member's_sign": {"agree": 2, "disagree": 0}, "on_each_pair's_order": {"agree": 1, "disagree": 0}, "mean_difference": 0.095, "mean_absolute_difference_as_percent_of_the_mean_size": 5.5, "mean_absolute_difference_in_changes_between_members_as_percent_of_their_mean_size": 17.5}, "r²SCAN-D4 against ωB97M-V": {"on_each_member's_sign": {"agree": 2, "disagree": 0}, "on_each_pair's_order": {"agree": 1, "disagree": 0}, "mean_difference": 0.04, "mean_absolute_difference_as_percent_of_the_mean_size": 5.8, "mean_absolute_difference_in_changes_between_members_as_percent_of_their_mean_size": 31.7}, "B2GP-PLYP-D3(BJ) against ωB97M-V": {"on_each_member's_sign": {"agree": 2, "disagree": 0}, "on_each_pair's_order": {"agree": 1, "disagree": 0}, "mean_difference": 0.105, "mean_absolute_difference_as_percent_of_the_mean_size": 6.1, "mean_absolute_difference_in_changes_between_members_as_percent_of_their_mean_size": 20.6}, "CCSD(T) against ωB97M-V": {"on_each_member's_sign": {"agree": 2, "disagree": 0}, "on_each_pair's_order": {"agree": 1, "disagree": 0}, "mean_difference": 0.04, "mean_absolute_difference_as_percent_of_the_mean_size": 2.9, "mean_absolute_difference_in_changes_between_members_as_percent_of_their_mean_size": 15.9}}}]}